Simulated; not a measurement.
{"formula": "Ba3CaGe2O6", "space_group": "P-3m1", "property": "infrared spectrum", "method": {"name": "r²SCAN, from the harmonic vibrations at Γ and the Born charges", "program": "dft", "known_error": "In our tests of r²SCAN on 200 measured infrared and Raman lines of 41 crystals, half of the frequencies were within 1.6% and nine in ten within 7%, soft ones worst, but no intensity was compared with a measurement."}, "notes": ["By symmetry, the optical modes are 4A1g + 5Eg, seen in Raman spectra alone; 5A2u + 6Eu, seen in infrared spectra alone; and A1u + A2g, seen in neither.", "Only a few kinds of bond are examined in naming a mode's motion, so it may also stretch others.", "The lines are at their harmonic, transverse frequencies, and a negative one is imaginary. Stability away from Γ wasn't calculated. Intensities are areas, averaged over directions and for a mole of the formula as it's written. A relative one has the largest as 100, and is null where symmetry forbids the line. Brackets give the direction of the field that is absorbed. Only the main shares of the kinetic energy are given.", "The remaining notes are on the crystal's structure and ground state.", "The gap in r²SCAN is typically 20 to 30% too narrow, by our tests."], "caution": "Some of these results are doubtful; see the notes after them.", "values": {"infrared_active_lines": 11, "strongest_line_cm-1": 566, "its_intensity_km_per_mol": 2894, "total_intensity_km_per_mol": 7846, "highest_polar_longitudinal_frequency_cm-1": 708, "lines": [{"frequency_cm-1": -14, "symmetry": "A2g", "relative_intensity": null, "raman_active": false, "kinetic_energy": "O 100%", "motion": "turns GeO₃ groups"}, {"frequency_cm-1": 76, "symmetry": "Eu (⊥ c)", "relative_intensity": 2, "raman_active": false, "kinetic_energy": "Ba 95%"}, {"frequency_cm-1": 85, "symmetry": "A1u", "relative_intensity": null, "raman_active": false, "kinetic_energy": "O 100%", "motion": "turns GeO₃ groups"}, {"frequency_cm-1": 92, "symmetry": "Eg", "relative_intensity": null, "raman_active": true, "kinetic_energy": "Ba 96%"}, {"frequency_cm-1": 104, "symmetry": "A1g", "relative_intensity": null, "raman_active": true, "kinetic_energy": "Ba 97%"}, {"frequency_cm-1": 105, "symmetry": "Eu (⊥ c)", "relative_intensity": 31, "raman_active": false, "kinetic_energy": "Ba 41%, Ge 31%, O 24%"}, {"frequency_cm-1": 110, "symmetry": "A2u (∥ c)", "relative_intensity": 1, "raman_active": false, "kinetic_energy": "Ba 92%"}, {"frequency_cm-1": 128, "symmetry": "Eg", "relative_intensity": null, "raman_active": true, "kinetic_energy": "O 56%, Ge 42%", "motion": "shifts GeO₃ groups"}, {"frequency_cm-1": 153, "symmetry": "A2u (∥ c)", "relative_intensity": 13, "raman_active": false, "kinetic_energy": "Ba 41%, Ge 31%, O 20%"}, {"frequency_cm-1": 178, "symmetry": "Eg", "relative_intensity": null, "raman_active": true, "kinetic_energy": "O 61%, Ge 38%", "motion": "turns GeO₃ groups"}, {"frequency_cm-1": 182, "symmetry": "Eu (⊥ c)", "relative_intensity": 16, "raman_active": false, "kinetic_energy": "O 85%", "motion": "turns GeO₃ groups"}, {"frequency_cm-1": 199, "symmetry": "A1g", "relative_intensity": null, "raman_active": true, "kinetic_energy": "Ge 76%, O 21%", "motion": "shifts GeO₃ groups"}, {"frequency_cm-1": 274, "symmetry": "Eu (⊥ c)", "relative_intensity": 23, "raman_active": false, "kinetic_energy": "Ca 83%"}, {"frequency_cm-1": 293, "symmetry": "A2u (∥ c)", "relative_intensity": 13, "raman_active": false, "kinetic_energy": "Ca 79%"}, {"frequency_cm-1": 305, "symmetry": "Eu (⊥ c)", "relative_intensity": 7, "raman_active": false, "kinetic_energy": "O 76%, Ge 19%", "motion": "bends GeO₃ groups"}, {"frequency_cm-1": 325, "symmetry": "Eg", "relative_intensity": null, "raman_active": true, "kinetic_energy": "O 91%", "motion": "bends GeO₃ groups"}, {"frequency_cm-1": 365, "symmetry": "A2u (∥ c)", "relative_intensity": 39, "raman_active": false, "kinetic_energy": "O 65%, Ge 34%", "motion": "bends GeO₃ groups"}, {"frequency_cm-1": 435, "symmetry": "A1g", "relative_intensity": null, "raman_active": true, "kinetic_energy": "O 86%", "motion": "bends GeO₃ groups"}, {"frequency_cm-1": 564, "symmetry": "Eg", "relative_intensity": null, "raman_active": true, "kinetic_energy": "O 88%", "motion": "stretches Ge–O antisymmetrically"}, {"frequency_cm-1": 566, "symmetry": "Eu (⊥ c)", "relative_intensity": 100, "raman_active": false, "kinetic_energy": "O 87%", "motion": "stretches Ge–O antisymmetrically"}, {"frequency_cm-1": 664, "symmetry": "A2u (∥ c)", "relative_intensity": 27, "raman_active": false, "kinetic_energy": "O 93%", "motion": "stretches Ge–O symmetrically"}, {"frequency_cm-1": 717, "symmetry": "A1g", "relative_intensity": null, "raman_active": true, "kinetic_energy": "O 93%", "motion": "stretches Ge–O symmetrically"}]}, "structure": {"cell": {"a": 5.935, "c": 6.988}, "sites": [["Ba", "1a", 0, 0, 0], ["Ba", "2d", "1/3", "2/3", 0.357], ["Ca", "1b", 0, 0, 0.5], ["Ge", "2d", "1/3", "2/3", 0.8306], ["O", "6i", 0.1782, 0.8218, 0.6976]], "relaxed_in": "r²SCAN", "starting_structure": "a guess, made by putting other elements into another crystal's structure, and relaxing or resizing it with learned potentials"}, "ground_state": {"method": "r²SCAN", "program": "dft", "energy_above_hull_meV_per_atom": 0, "magnetic_order": "none"}, "notes_on_the_results": {"notes": ["The Born charges, as means over directions and each element's atoms, are 2.65 for Ba, 2.82 for Ca, 1.65 for Ge and −2.34 for O. A line's dipole needn't follow from the mean Born charges, since their principal values run from −3.31 to −1.70 for O.", "The lowest vibration at Γ, at 14i cm⁻¹, is too near zero to tell whether the crystal would distort."]}, "run_times": {"this_property": ["r²SCAN DFPT Γ-point phonons, permittivity and Born charges with their ground state (12 atoms, 100 k-points, further k-points of its own for the field's response): 37 s on 16 vCPUs (AMD EPYC)."]}}